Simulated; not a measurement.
{"formula": "Mg2PoSe", "space_group": "I-42d", "property": "band gap", "method": {"name": "HSE06, without phonons or spin–orbit coupling, but for the values that name the coupling", "program": "dft", "known_error": "We have no test against measurement on compounds of Po or At, and in our tests on 56 of Tl, Pb or Bi, HSE06 without spin–orbit coupling missed the measured gap by 0.5 eV on average, and was usually too wide."}, "notes": ["The change that spin–orbit coupling makes to the gap is from HSE06 made self-consistent with it.", "In our tests on 16 gaps under 4 eV, HSE06 with the coupling was 0.2 eV narrower than measured on average, and it can be 1 eV narrower in an ionic crystal.", "The remaining notes are on the crystal's structure and ground state.", "Nearly all the compounds of Po from which the hull is built are copies of like elements' compounds, so a missing competing phase is likelier than usual."], "structure": {"cell": {"a": 6.287, "c": 12.45}, "sites": [["Mg", "8d", 0.2869, 0.25, 0.125], ["Po", "4a", 0, 0, 0], ["Se", "4b", 0, 0, 0.5]], "relaxed_in": "r²SCAN+rVV10", "starting_structure": "a guess, made by putting other elements into another crystal's structure, with its cell estimated from like compounds, by learned potentials and a fit to DFT's volumes"}, "values": {"band_gap_eV": 2.33, "gap_type": "direct", "valence_top_at": "Γ", "conduction_bottom_at": "Γ", "least_direct_gap_eV": 2.33, "band_gap_with_spin_orbit_eV": 1.83, "least_direct_gap_with_spin_orbit_eV": 1.83}, "ground_state": {"method": "r²SCAN+rVV10", "program": "dft", "energy_above_hull_meV_per_atom": 30, "band_gap_eV": 2.14, "band_gap_with_spin_orbit_eV": 1.69, "magnetic_order": "none"}, "run_times": {"this_property": ["HSE06 single point with band energies (8 atoms, 75 k-points, bands at 4 k-points): 23 s on 16 vCPUs (AMD EPYC).", "HSE06 single point (8 atoms, 16 k-points): 18 s on 16 vCPUs (Intel Xeon).", "HSE06+SOC single point (8 atoms, 16 k-points): 41 s on 16 vCPUs (AMD EPYC).", "Together these used 22 vCPU-minutes."]}}